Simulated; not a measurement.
{"material": "P-3m1 CaMg₂Bi₂(0001) on F-43m InAs(110)", "family": "junctions of semiconductors and insulators", "design": {"substrate": "InAs", "film": "CaMg2Bi2", "fit": 1}, "method": "One abrupt interface between two stoichiometric slabs in vacuum, at 0 K, with the film strained to the substrate. Indices are on the axes of each space group's standard setting. Each crystal was relaxed beforehand in r²SCAN+rVV10 in VASP. The learned potential PET-MAD ranked its faces and endings, and with D3 chose the arrangement, and but for magnetic metals and some other magnets set the film's thinning and inner displacements and each slab's far face, which DFT holds as they are. r²SCAN+rVV10 in our DFT code (PAW, 480 eV, dipole correction) relaxed up to 6 Å on each side of the interface, and the same atoms of each slab alone, for up to three pairs of endings. The values are those of the pair with the highest work of separation less the cost of its two cuts, which is the potential's less what the bare slabs gain in DFT. Band edges are those of the unstrained bulk crystals in HSE06, plus any spin–orbit shift, lined up by the atoms' potentials in each slab's middle, and followed to the interface along any field there. The spin–orbit shifts of InAs and CaMg₂Bi₂ are HSE06's own, on that build. They're how far the whole zone's edges move, against the mean potential, when the coupling is turned on.", "check_against_measurements": {"summary": "The valence offsets were compared with published measurements on 103 pairs, whatever face was measured, and the conduction offsets on 40, many of them derived from measured gaps. They were 0.91 and 0.93 eV off (root mean square). Half of the valence offsets were within 0.38 eV, but 19 missed by over 1 eV, and the worst by 3.9 eV. Sorted afterwards, those with a face that is said to be made neutral by a partly filled plane, or with a warning of a field, did no better than predicting no change, and those with a gap of over 6 eV were about 1.2 eV off. The work and the dipole are unchecked. About a fifth of the library was added after this comparison: most of its magnets, ordered alloys and semimetals, every crystal of over 24 atoms, and those with Pr, Nd or a noble gas.", "properties": {"valence offset": {"bar": "missed, with a mean error in a change of 0.92 eV, against a bar of 0.35 and 1.76 for predicting no change", "least_change_taken_as_resolved": "0.95 eV"}, "conduction offset": {"bar": "missed, with a mean error in a change of 0.70 eV, against a bar of 0.35 and 1.42 for predicting no change", "least_change_taken_as_resolved": "0.95 eV"}}}, "known_limit": "Our DFT code often warns that a k-mesh, which is shifted off Γ, lacks the crystal's symmetry. For 107 bulk crystals with that warning, the HSE06 gaps were within 0.1 eV of VASP's. Its effect on the slabs is untested.", "warnings": ["Nothing tests how far the two crystals would react in time, or whether this interface could be grown. Other faces, endings or oxygen contents can give very different values."], "caution": "Some of these results are doubtful; see the notes after them.", "substrate": {"formula": "InAs", "space_group": "F-43m", "lattice_lengths_A": [6.088, 6.088, 6.088], "face": "(110)", "cells_in_the_ending": 1, "outer_planes_before_relaxing": "InAs, InAs at 2.2 Å", "on_the_relaxed_bare_face": "each element's outermost atom lies at a depth of 0.0 Å for As and 0.7 Å for In", "hse06_gap_eV": 0.27, "r2scan_rvv10_gap_without_spin_orbit_coupling_eV": 0.12, "spin_orbit_coupling_included": true, "bare_ionisation_energy_eV": 5.11, "bare_electron_affinity_eV": 4.83}, "film": {"formula": "CaMg2Bi2", "space_group": "P-3m1", "lattice_lengths_A": [4.734, 4.734, 7.651], "face": "(0001)", "cells_in_the_ending": 1, "outer_planes_before_relaxing": "Mg, Bi at 1.0 Å, Ca at 2.8 Å", "on_the_relaxed_bare_face": "each element's outermost atom lies at a depth of 0.0 Å for Mg, 0.5 Å for Bi and 2.4 Å for Ca", "note": "The lattice lengths are the unstrained crystal's, and the bare levels the strained film's.", "hse06_gap_eV": 0.5, "r2scan_rvv10_gap_without_spin_orbit_coupling_eV": 1.05, "spin_orbit_coupling_included": true, "bare_ionisation_energy_eV": 3.62, "bare_electron_affinity_eV": 3.12}, "fit": "5 cells of CaMg₂Bi₂(0001) on 4 of InAs(110), with [1-100] along [1-10], in 104.8 Å² and 163 atoms; the film is strained by +5.0% and +2.9% in the plane and −2.5% along its normal", "values": {"valence_offset_eV": null, "conduction_offset_eV": null, "work_of_separation_J_per_m2": 0.73, "shortest_distance_across_A": 2.56, "interface_dipole_eV": null, "alignment": null}, "standard_errors": {"valence_offset_eV": null, "conduction_offset_eV": null, "interface_dipole_eV": null}, "definitions": {"valence_offset_eV": "The film's valence edge less the substrate's.", "conduction_offset_eV": "The film's conduction edge less the substrate's.", "work_of_separation_J_per_m2": "The energy to part the interface into two relaxed slabs, with the film still strained.", "shortest_distance_across_A": "The shortest distance between an atom of the substrate and one of the film.", "interface_dipole_eV": "How far joining raises the film's levels against the substrate's, from where a common vacuum level puts them.", "standard_errors": "Rough allowances for tied endings, a field in a slab, charge in r²SCAN's bands or a semimetal's gap on the k-mesh. They aren't statistical, and leave out the method's own error."}, "search": ["the learned potential PET-MAD, with D3's dispersion, relaxed 32 placings, and has a work of separation of 0.77 J/m² for this one", "InAs ends, before relaxing and in one cell of its face, in InAs, InAs at 2.2 Å", "CaMg₂Bi₂ ends, before relaxing and in one cell of its face, in Mg, Bi at 1.0 Å, Ca at 2.8 Å"], "other_endings": [], "bonding": "shortest distance across 2.56 Å (Mg–As, the film's atom first); contacts within 1.17 times their covalent radii and 0.7 Å of both atoms' shortest: Mg–As 3.8 per nm² at 2.56–2.85 Å, Bi–In 2.9 per nm² at 3.01–3.12 Å, Mg–In 1.0 per nm² at 3.27 Å", "structure": {"cell_A": [[-8.609, 0.0, 0.0], [-4.305, -12.175, 0.0], [0.0, 0.0, 57.6]], "symbols": "In As In As In As In As In As In As In As In As In As In As In As In As In As In As In As In As In As In As In As In As In As In As In As In As In As In As In As In As In As In As In As In As In As In As In As In As In As In As In As In As In As In As In As In As Mg Bi Ca Bi Mg Mg Bi Ca Bi Mg Mg Bi Ca Bi Mg Mg Bi Ca Bi Mg Mg Bi Ca Bi Mg Mg Bi Ca Bi Mg Mg Bi Ca Bi Mg Mg Bi Ca Bi Mg Mg Bi Ca Bi Mg Mg Bi Ca Bi Mg Mg Bi Ca Bi Mg Mg Bi Ca Bi Mg Mg Bi Ca Bi Mg Mg Bi Ca Bi Mg Mg Bi Ca Bi Mg", "substrate_atoms": 88, "positions_from_the_learned_potential_A": [[-8.61, -5.65, 7.52], [-6.45, -4.37, 6.79], [-6.45, -3.05, 9.1], [-8.6, -1.53, 9.22], [-8.61, -6.07, 11.37], [-6.45, -4.53, 11.31], [-6.46, -3.04, 13.49], [-8.61, -1.52, 13.49], [-4.3, -0.0, 15.64], [-6.46, -4.57, 15.64], [-6.46, -3.04, 17.8], [-4.3, -1.52, 17.8], [-8.61, -6.09, 19.95], [-6.46, -4.57, 19.95], [-6.46, -3.04, 22.1], [-8.61, -1.52, 22.1], [-8.59, -6.08, 24.24], [-6.45, -4.56, 24.23], [-6.48, -3.04, 26.36], [-8.64, -1.54, 26.31], [-8.63, -6.15, 28.53], [-6.59, -4.43, 28.53], [-4.3, -5.65, 7.52], [-2.15, -4.37, 6.79], [-2.14, -3.05, 9.1], [-4.3, -1.53, 9.22], [-4.3, -6.07, 11.37], [-2.15, -4.53, 11.31], [-2.15, -3.04, 13.49], [-4.3, -1.52, 13.49], [-0.0, -0.0, 15.64], [-2.15, -4.57, 15.64], [-2.15, -3.04, 17.8], [-8.61, -1.52, 17.8], [-4.3, -6.09, 19.95], [-2.15, -4.57, 19.95], [-2.15, -3.04, 22.1], [-4.3, -1.52, 22.1], [-4.32, -6.11, 24.28], [-2.16, -4.59, 24.24], [-2.17, -3.08, 26.38], [-4.3, -1.54, 26.45], [-4.39, -5.86, 28.54], [-2.14, -4.56, 28.52], [-8.61, -11.74, 7.52], [-6.45, -10.45, 6.79], [-6.45, -9.14, 9.1], [-8.6, -7.62, 9.22], [-8.61, -12.15, 11.37], [-6.45, -10.62, 11.31], [-6.46, -9.13, 13.49], [-8.61, -7.61, 13.49], [-4.3, -6.09, 15.64], [-6.46, -10.65, 15.64], [-6.46, -9.13, 17.8], [-4.3, -7.61, 17.8], [-4.3, 0.0, 19.95], [-6.46, -10.65, 19.95], [-6.46, -9.13, 22.1], [-8.61, -7.61, 22.1], [-4.32, -0.02, 24.27], [-6.48, -10.68, 24.24], [-6.45, -9.2, 26.39], [-8.56, -7.65, 26.39], [-8.61, -12.12, 28.53], [-6.44, -10.51, 28.74], [-4.3, -11.74, 7.52], [-10.76, -10.45, 6.79], [-10.75, -9.14, 9.1], [-4.3, -7.62, 9.22], [-4.3, -12.15, 11.37], [-10.76, -10.62, 11.31], [-10.76, -9.13, 13.49], [-4.3, -7.61, 13.49], [-8.61, -6.09, 15.64], [-10.76, -10.65, 15.64], [-10.76, -9.13, 17.8], [-8.61, -7.61, 17.8], [0.0, 0.0, 19.95], [-10.76, -10.65, 19.95], [-10.76, -9.13, 22.1], [-4.3, -7.61, 22.1], [-4.31, -12.14, 24.18], [-10.76, -10.64, 24.25], [-10.78, -9.03, 26.33], [-4.36, -7.59, 26.5], [-4.27, -11.84, 28.07], [-10.72, -10.54, 28.47], [-8.85, -2.88, 50.81], [-1.69, -0.45, 50.34], [-7.4, -0.45, 48.44], [-8.84, -2.88, 46.65], [-1.67, -0.45, 45.72], [-8.84, -2.88, 43.71], [-1.67, -0.44, 42.78], [-7.41, -0.45, 40.99], [-8.84, -2.88, 39.19], [-1.67, -0.45, 38.26], [-8.84, -2.88, 36.25], [-1.7, -0.45, 35.35], [-7.4, -0.51, 33.54], [-8.87, -2.7, 31.78], [-1.66, -0.25, 30.95], [-4.55, -5.31, 50.81], [-5.99, -2.88, 50.34], [-3.1, -2.88, 48.44], [-4.53, -5.31, 46.65], [-5.98, -2.88, 45.72], [-4.53, -5.31, 43.71], [-5.98, -2.88, 42.78], [-3.1, -2.88, 40.99], [-4.53, -5.31, 39.19], [-5.98, -2.88, 38.26], [-4.53, -5.31, 36.25], [-5.96, -2.9, 35.3], [-3.09, -2.83, 33.49], [-4.65, -5.68, 31.63], [-6.13, -3.15, 30.75], [-4.55, -10.18, 50.81], [-5.99, -7.75, 50.34], [-3.1, -7.75, 48.44], [-4.53, -10.18, 46.65], [-5.98, -7.75, 45.72], [-4.53, -10.18, 43.71], [-5.98, -7.75, 42.78], [-3.1, -7.75, 40.99], [-4.53, -10.18, 39.19], [-5.98, -7.75, 38.26], [-4.53, -10.18, 36.25], [-6.0, -7.73, 35.33], [-3.1, -7.74, 33.56], [-4.51, -10.21, 32.17], [-6.0, -8.37, 30.59], [-8.85, -7.75, 50.81], [-10.3, -5.32, 50.34], [-7.4, -5.32, 48.44], [-8.84, -7.75, 46.65], [-10.28, -5.32, 45.72], [-8.84, -7.75, 43.71], [-10.28, -5.31, 42.78], [-7.41, -5.32, 40.99], [-8.84, -7.75, 39.19], [-10.28, -5.32, 38.26], [-8.84, -7.75, 36.25], [-10.29, -5.31, 35.3], [-7.47, -5.33, 33.44], [-8.79, -7.61, 31.31], [-1.82, -5.02, 31.03], [-4.55, -0.44, 50.81], [-10.3, -10.19, 50.34], [-7.4, -10.19, 48.44], [-4.53, -0.44, 46.65], [-10.28, -10.19, 45.72], [-4.53, -0.44, 43.71], [-10.28, -10.19, 42.78], [-7.41, -10.19, 40.99], [-4.53, -0.44, 39.19], [-10.28, -10.19, 38.26], [-4.53, -0.44, 36.25], [-10.25, -10.18, 35.31], [-7.41, -10.17, 33.55], [-4.59, -0.57, 31.46], [-10.45, -10.07, 30.98]], "relaxed_positions_A": [[-8.61, -5.65, 7.52], [-6.45, -4.37, 6.79], [-6.45, -3.05, 9.1], [-8.6, -1.53, 9.22], [-8.61, -6.07, 11.37], [-6.45, -4.53, 11.31], [-6.46, -3.04, 13.49], [-8.61, -1.52, 13.49], [-4.3, 0.0, 15.64], [-6.46, -4.57, 15.64], [-6.46, -3.04, 17.8], [-4.3, -1.52, 17.8], [-8.61, -6.09, 19.95], [-6.46, -4.57, 19.95], [-6.46, -3.04, 22.1], [-8.61, -1.52, 22.1], [-8.59, -6.08, 24.26], [-6.45, -4.56, 24.23], [-6.48, -3.04, 26.38], [-8.64, -1.52, 26.32], [-8.64, -6.14, 28.56], [-6.58, -4.44, 28.54], [-4.3, -5.65, 7.52], [-2.15, -4.37, 6.79], [-2.14, -3.05, 9.1], [-4.3, -1.53, 9.22], [-4.3, -6.07, 11.37], [-2.15, -4.53, 11.31], [-2.15, -3.04, 13.49], [-4.3, -1.52, 13.49], [0.0, 0.0, 15.64], [-2.15, -4.57, 15.64], [-2.15, -3.04, 17.8], [-8.61, -1.52, 17.8], [-4.3, -6.09, 19.95], [-2.15, -4.57, 19.95], [-2.15, -3.04, 22.1], [-4.3, -1.52, 22.1], [-4.32, -6.12, 24.3], [-2.16, -4.59, 24.23], [-2.15, -3.08, 26.38], [-4.29, -1.55, 26.45], [-4.39, -5.86, 28.56], [-2.15, -4.53, 28.53], [-8.61, -11.74, 7.52], [-6.45, -10.45, 6.79], [-6.45, -9.14, 9.1], [-8.6, -7.62, 9.22], [-8.61, -12.15, 11.37], [-6.45, -10.62, 11.31], [-6.46, -9.13, 13.49], [-8.61, -7.61, 13.49], [-4.3, -6.09, 15.64], [-6.46, -10.65, 15.64], [-6.46, -9.13, 17.8], [-4.3, -7.61, 17.8], [-4.3, 0.0, 19.95], [-6.46, -10.65, 19.95], [-6.46, -9.13, 22.1], [-8.61, -7.61, 22.1], [-4.32, -0.03, 24.28], [-6.48, -10.68, 24.22], [-6.45, -9.21, 26.38], [-8.56, -7.64, 26.39], [-8.61, -12.11, 28.55], [-6.46, -10.49, 28.73], [-4.3, -11.74, 7.52], [-10.76, -10.45, 6.79], [-10.75, -9.14, 9.1], [-4.3, -7.62, 9.22], [-4.3, -12.15, 11.37], [-10.76, -10.62, 11.31], [-10.76, -9.13, 13.49], [-4.3, -7.61, 13.49], [-8.61, -6.09, 15.64], [-10.76, -10.65, 15.64], [-10.76, -9.13, 17.8], [-8.61, -7.61, 17.8], [0.0, 0.0, 19.95], [-10.76, -10.65, 19.95], [-10.76, -9.13, 22.1], [-4.3, -7.61, 22.1], [-4.3, -12.14, 24.2], [-10.76, -10.64, 24.25], [-10.78, -9.04, 26.35], [-4.37, -7.6, 26.5], [-4.29, -11.85, 28.13], [-10.71, -10.55, 28.48], [-8.85, -2.87, 50.83], [-1.69, -0.44, 50.36], [-7.4, -0.44, 48.45], [-8.84, -2.87, 46.67], [-1.67, -0.44, 45.73], [-8.84, -2.87, 43.72], [-1.67, -0.44, 42.79], [-7.41, -0.44, 41.0], [-8.84, -2.87, 39.21], [-1.67, -0.44, 38.27], [-8.84, -2.87, 36.26], [-1.69, -0.44, 35.35], [-7.4, -0.5, 33.58], [-8.86, -2.71, 31.8], [-1.64, -0.28, 31.01], [-4.55, -5.31, 50.83], [-5.99, -2.88, 50.36], [-3.1, -2.88, 48.45], [-4.53, -5.31, 46.67], [-5.98, -2.88, 45.73], [-4.53, -5.31, 43.72], [-5.98, -2.87, 42.79], [-3.1, -2.88, 41.0], [-4.53, -5.31, 39.21], [-5.98, -2.88, 38.27], [-4.53, -5.31, 36.26], [-5.95, -2.9, 35.29], [-3.08, -2.81, 33.53], [-4.64, -5.68, 31.65], [-6.11, -3.14, 30.77], [-4.55, -10.18, 50.83], [-5.99, -7.75, 50.36], [-3.1, -7.75, 48.45], [-4.53, -10.18, 46.67], [-5.98, -7.75, 45.73], [-4.53, -10.18, 43.72], [-5.98, -7.75, 42.79], [-3.1, -7.75, 41.0], [-4.53, -10.18, 39.21], [-5.98, -7.75, 38.27], [-4.53, -10.18, 36.26], [-6.0, -7.72, 35.34], [-3.12, -7.75, 33.59], [-4.51, -10.22, 32.17], [-6.0, -8.37, 30.59], [-8.85, -7.74, 50.83], [-10.3, -5.31, 50.36], [-7.4, -5.31, 48.45], [-8.84, -7.74, 46.67], [-10.28, -5.31, 45.73], [-8.84, -7.74, 43.72], [-10.28, -5.31, 42.79], [-7.41, -5.31, 41.0], [-8.84, -7.74, 39.21], [-10.28, -5.31, 38.27], [-8.84, -7.74, 36.26], [-10.29, -5.31, 35.29], [-7.46, -5.33, 33.46], [-8.79, -7.59, 31.32], [-1.82, -5.01, 31.05], [-4.55, -0.44, 50.83], [-10.3, -10.18, 50.36], [-7.4, -10.18, 48.45], [-4.53, -0.44, 46.67], [-10.28, -10.18, 45.73], [-4.53, -0.44, 43.72], [-10.28, -10.18, 42.79], [-7.41, -10.18, 41.0], [-4.53, -0.44, 39.21], [-10.28, -10.18, 38.27], [-4.53, -0.44, 36.26], [-10.24, -10.18, 35.3], [-7.39, -10.16, 33.59], [-4.58, -0.57, 31.48], [-10.45, -10.05, 30.98]], "largest_force_eV_per_A": 0.03}, "notes_on_the_results": {"warnings": ["The comparison with measurements had no search of the whole zone, and took every spin–orbit shift from r²SCAN, so it doesn't test how the edges of InAs and CaMg₂Bi₂ are found here."], "why_null": "Values of valence_offset_eV, conduction_offset_eV, interface_dipole_eV and alignment that aren't known to be sound are left out."}, "run_times": ["structure search with the learned potential PET-MAD and D3 (163 atoms): 264 s on 16 vCPUs (AMD EPYC).", "r²SCAN+rVV10 potentials and edges of a bulk crystal in our DFT code, 2 runs (2 to 5 atoms): 4 to 5 s each on 16 vCPUs (AMD EPYC).", "HSE06 band edges of a bulk crystal in our DFT code, 2 runs (2 to 5 atoms): 6 to 15 s each on 16 vCPUs (AMD EPYC).", "r²SCAN+rVV10 relaxation of a slab in our DFT code, 3 runs (75 to 163 atoms): 63 to 501 s each on 16 vCPUs (AMD EPYC, Intel Xeon).", "r²SCAN+rVV10 single point of a slab in our DFT code, 3 runs (75 to 163 atoms): 64 to 341 s each on 16 vCPUs (AMD EPYC, Intel Xeon).", "HSE06 band edges of InAs, at listed points and over the zone, in our DFT code (2 atoms): 9 s on 16 vCPUs (AMD EPYC).", "HSE06 band edges of InAs over the zone, without and with spin–orbit coupling, each started from r²SCAN, in our DFT code (2 atoms): 99 s on 16 vCPUs (Intel Xeon).", "HSE06 band edges of CaMg₂Bi₂, at listed points and over the zone, in our DFT code (5 atoms): 13 s on 16 vCPUs (AMD EPYC).", "HSE06 band edges of CaMg₂Bi₂ over the zone, without and with spin–orbit coupling, each started from r²SCAN, in our DFT code (5 atoms): 109 s on 16 vCPUs (Intel Xeon)."]}